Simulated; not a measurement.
{"series": "Competing phases: a (100) superlattice of anatase TiO₂ and another oxide, with 1 and 1 planes of cations in turn, stress-free", "what_changes": "that oxide", "about": "These values are gathered from the members' own records, and the series may have further members that aren't given here. A pair of members is compared in the methods that have both. The methods disagree on it if two put it in opposite orders, each by more than any stated margin, and it's otherwise too close to tell if one is within that margin. Signs are counted likewise. A percentage is null where the mean size is within the margin. Agreement between methods doesn't show that they're right.", "quantities": [{"quantity": "its energy over the compounds into which it could split, in meV per formula unit", "methods_and_checks": ["DFT in VASP at 0 K, in small ordered cells, from structures that the learned potential PET-MAD proposed. Each functional has its own relaxations, but for HSE06, which is on the r²SCAN+rVV10 structures. For such cells it has no check against measurements."], "members": [{"member": "GeO₂", "r²SCAN+rVV10": 183.1, "PBEsol": 134.7, "LDA": 161.6, "HSE06": 137.5}, {"member": "SnO₂", "r²SCAN+rVV10": 235.3, "PBEsol": 190.7, "LDA": 219.0, "HSE06": 184.2}], "agreement": {"margin": 1.5, "all methods": {"on_each_member's_sign": {"agree": 2, "disagree": 0}, "on_each_pair's_order": {"agree": 1, "disagree": 0}}, "PBEsol against r²SCAN+rVV10": {"on_each_member's_sign": {"agree": 2, "disagree": 0}, "on_each_pair's_order": {"agree": 1, "disagree": 0}, "mean_difference": -46.5, "mean_absolute_difference_as_percent_of_the_mean_size": 22.2, "mean_absolute_difference_in_changes_between_members_as_percent_of_their_mean_size": 7.3}, "LDA against r²SCAN+rVV10": {"on_each_member's_sign": {"agree": 2, "disagree": 0}, "on_each_pair's_order": {"agree": 1, "disagree": 0}, "mean_difference": -18.9, "mean_absolute_difference_as_percent_of_the_mean_size": 9.0, "mean_absolute_difference_in_changes_between_members_as_percent_of_their_mean_size": 10.0}, "HSE06 against r²SCAN+rVV10": {"on_each_member's_sign": {"agree": 2, "disagree": 0}, "on_each_pair's_order": {"agree": 1, "disagree": 0}, "mean_difference": -48.4, "mean_absolute_difference_as_percent_of_the_mean_size": 23.1, "mean_absolute_difference_in_changes_between_members_as_percent_of_their_mean_size": 10.5}}}]}